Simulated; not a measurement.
{"formula": "La10RuAl3", "space_group": "P6_3/mmc", "property": "orbital make-up of the electronic states", "method": {"name": "r²SCAN, with Löwdin's projections of the states", "program": "our DFT code", "known_error": "In our tests on 61 crystals, our DFT code and VASP agreed within 0.05 eV on a centre and 1 point on a share nine times in ten, but another choice of orbitals often changes a share by 10 to 60% of itself, and typically moves a centre by 0.1 eV, or by 0.3 for an early metal's d and 0.7 for a metal's p."}, "notes": ["Our DFT code projects the states on free atoms' orbitals, made orthogonal by Löwdin's method, and our own script averages over energy, so counts and shares are approximate.", "A shell's centre is the mean energy of the middle 80% of its filled states, over all its element's atoms, and its marks are the means around their 10% and 90% points. Its count includes its share of the bonds, so a formally empty shell has one too.", "Energies are from the Fermi level, and states are counted down to −12 eV, or −17 for La 5d and Al 3p. A shell may have gaps between its marks, so its centre is a mean and needn't be a level. Weight in a distant band can pull a mark far out, and the centre too.", "Densities of states are of both spins, and are converged to about 5%, except beside narrow peaks and in dips. Those at the Fermi level are averaged over about 0.1 eV, so beside a steep edge they take in its tail.", "The rest of the states lies in shells that aren't named, such as most elements' outer s, or in no orbital, as between the atoms. Most metals' empty p shells aren't projected on, so their neighbours' counts and shares take in part of that weight.", "The d shell of La is wide enough to take in part of the neighbours' states, so its weight in the filled states and at the Fermi level can be too high.", "The f shell of La is empty in the free atom, so its count is mixed in from other states, and its weight in the filled states and at the Fermi level depends much on the projection.", "The remaining notes are on the crystal's structure and ground state.", "r²SCAN can give a metal moments that are too large, or that the real one lacks, and can choose the wrong order."], "values": {"filled_shells": {"La 5d": {"electrons_per_atom": 2.2, "centre_eV": -1.25, "lower_mark_eV": -3.2, "upper_mark_eV": -0.2}, "La 4f": {"electrons_per_atom": 0.1, "centre_eV": -1.06, "lower_mark_eV": -2.6, "upper_mark_eV": -0.1}, "Ru 4d": {"electrons_per_atom": 7.4, "centre_eV": -2.25, "lower_mark_eV": -2.6, "upper_mark_eV": -1.3}, "Al 3p": {"electrons_per_atom": 2.0, "centre_eV": -1.43, "lower_mark_eV": -2.9, "upper_mark_eV": -0.4}}, "states_at_the_fermi_level_per_eV_per_atom": 0.94, "mean_states_per_eV_per_atom_in_ranges_from_the_fermi_level": {"−1.5 to 0 eV": 1.01, "−0.3 to 0 eV": 1.07, "0 to 0.3 eV": 1.05, "0 to 1.5 eV": 1.46}, "shares_at_the_fermi_level_percent": {"La 5d": 72, "Al 3p": 9, "La 4f": 7, "Ru 4d": 3, "the rest": 9}, "states_at_the_fermi_level_per_eV_per_atom_of_its_element": {"La 5d": 0.95, "La 4f": 0.092, "Ru 4d": 0.39, "Al 3p": 0.39}}, "structure": {"cell": {"a": 10.088, "c": 10.058}, "sites": [["La", "2a", 0, 0, 0], ["La", "6h", 0.5414, 0.0828, 0.25], ["La", "12k", 0.2056, 0.4112, 0.067], ["Ru", "2c", "1/3", "2/3", 0.25], ["Al", "6h", 0.884, 0.768, 0.25]], "relaxed_in": "r²SCAN", "starting_structure": "a guess, made by putting other elements into another crystal's structure, and relaxing or resizing it with learned potentials"}, "ground_state": {"method": "r²SCAN", "program": "our DFT code", "energy_above_hull_meV_per_atom": 62, "magnetic_order": "ferromagnetic"}, "notes_on_the_results": {"notes": ["Within 1.5 eV of the Fermi level the density of states, per eV and atom and averaged over about 0.1 eV, is highest (2.41) at the upper end of that range. Within 1.5 eV of the Fermi level it is lowest (0.69) at −1.20 eV."]}, "run_times": {"this_property": ["Our DFT code, r²SCAN single point with density of states, 2 runs (28 atoms, 448-point k-mesh for the density of states, spin-polarised): 5.8 min (4×4×4 k-mesh) and 6.5 min (6×6×6 k-mesh) on 16 vCPUs (Intel Xeon)."]}}